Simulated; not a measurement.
{"formula": "Ba2CuIn3", "space_group": "Cm", "property": "Bader charges", "method": {"name": "r²SCAN, with Bader's analysis of the density", "program": "our DFT code", "known_error": "In our tests on over 100 crystals, our DFT code's and VASP's mean charges of an element differed by 0.01 e in the median, and by about 0.3 e at most, in perchlorates, where our DFT code's match a calculation with all the electrons."}, "notes": ["Sites are numbered by element in the order of the structure's list, and are given only where an element's atoms differ by 0.05 e or more.", "A Bader charge is not an oxidation state: in a salt it's usually smaller, and in an alloy it also counts how the atoms share the space.", "Our own script averages the atoms' charges, and gives any maximum of the density on a bond between two like atoms of a non-metal or metalloid to those atoms.", "Electrons between the atoms, as in an electride, count as an atom's unless the density has a maximum there."], "caution": "The crystal's structure or ground state is in some doubt; see the notes after the results.", "values": {"mean_charges_e": {"Ba": 1.16, "Cu": -0.58, "In": -0.58}, "charges_of_unlike_sites_e": {"In1": -0.56, "In2": -0.65, "In3": -0.52}, "mean_basin_volumes_Å3": {"Ba": 29.5, "Cu": 23.9, "In": 32.7}}, "structure": {"cell": {"a": 11.785, "b": 5.061, "c": 8.437, "beta": 133.98}, "sites": [["Ba", "2a", 0, 0, 0], ["Ba", "2a", 0.1218, 0, 0.6097], ["Cu", "2a", 0.3991, 0, 0.5637], ["In", "2a", 0.3922, 0, 0.2198], ["In", "2a", 0.6951, 0, -0.0042], ["In", "2a", 0.7415, 0, 0.406]], "relaxed_in": "r²SCAN", "starting_structure": "a guess, made by putting other elements into a known structure and scaling its cell"}, "ground_state": {"method": "r²SCAN", "program": "our DFT code", "energy_above_hull_meV_per_atom": 88, "magnetic_order": "ferromagnetic", "kind_of_order_is_decided_in_this_method": false}, "notes_on_the_results": {"notes": ["The remaining notes are on the crystal's structure and ground state.", "The magnetic order is undecided, since no order with opposed spins was tried. DFT often gives a metal weak moments that the real one lacks, so this one's may not be real."]}, "run_times": {"this_property": ["Our DFT code, r²SCAN single point with Bader charges (6 atoms, 500 k-points, spin-polarised): 74 s on 16 vCPUs (AMD EPYC)."]}}